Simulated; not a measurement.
{"series": "Adsorption of the compounds MCp2 on hydroxylated monoclinic HfO₂(-111), with 2.3 terminal OH, 2.3 bridging OH and 2.3 H₂O per nm²", "what_changes": "the central atom M", "about": "These values are gathered from the members' own records, and the series may have further members that aren't given here. A pair of members is compared in the methods that have both. The methods disagree on it if two put it in opposite orders, each by more than any stated margin, and it's otherwise too close to tell if one is within that margin. Signs are counted likewise. A percentage is null where the mean size is within the margin. Agreement between methods doesn't show that they're right.", "quantities": [{"quantity": "adsorption energy, in eV", "methods_and_checks": ["Plane-wave PAW DFT, with one adsorbate in a periodic slab's cell. A learned potential proposed the poses, r²SCAN+rVV10 relaxed the best, and the other functionals took its lowest structure, which they relaxed again on metals and left as it was elsewhere, so another form may be lower in them. Each value is for the lowest structure found in which the adsorbate stays whole, counted from the clean slab and the free adsorbate, and is negative for binding. A member that reacted in every start, or in effect in its lowest structure, is missing. Reactions weren't searched for and no barrier was calculated, so a member with no remark on a lower product may be only metastable too. Members can also differ in their cell, as each one's coverage shows, and unlike surfaces in their slab's thickness and in how fully they're ended."], "members": [{"member": "MgCp2", "note": "0.8 per nm²; Mg bonded to the surface's O at 2.00 Å, with 3 Mg–C bonds much stretched, with 1 O–H bond of the slab opened; its class is unchecked against measurements; its own record has a doubt", "r²SCAN+rVV10": -1.45, "rev-vdW-DF2": -1.12, "RPBE-D3": -1.17, "HSE06-D3": -1.6, "ωB97M-V": -1.48}, {"member": "CoCp2", "note": "0.8 per nm²; C bonded to the surface's Hf at 2.82 Å; its class is unchecked against measurements", "r²SCAN+rVV10": -0.84, "rev-vdW-DF2": -0.66, "RPBE-D3": -0.69, "HSE06-D3": -0.84, "ωB97M-V": -0.81}, {"member": "RuCp2", "note": "0.8 per nm²; no bond to the surface; its class is unchecked against measurements", "r²SCAN+rVV10": -0.81, "rev-vdW-DF2": -0.6, "RPBE-D3": -0.78, "HSE06-D3": -0.92, "ωB97M-V": -0.85}], "agreement": {"margin": 0.05, "all methods": {"on_each_member's_sign": {"agree": 3, "disagree": 0}, "on_each_pair's_order": {"agree": 2, "disagree": 1}}, "rev-vdW-DF2 against r²SCAN+rVV10": {"on_each_member's_sign": {"agree": 3, "disagree": 0}, "on_each_pair's_order": {"agree": 2, "disagree": 0, "too_close_to_tell": 1}, "mean_difference": 0.24, "mean_absolute_difference_as_percent_of_the_mean_size": 23.2, "mean_absolute_difference_in_changes_between_members_as_percent_of_their_mean_size": 23.4}, "RPBE-D3 against r²SCAN+rVV10": {"on_each_member's_sign": {"agree": 3, "disagree": 0}, "on_each_pair's_order": {"agree": 2, "disagree": 0, "too_close_to_tell": 1}, "mean_difference": 0.153, "mean_absolute_difference_as_percent_of_the_mean_size": 14.8, "mean_absolute_difference_in_changes_between_members_as_percent_of_their_mean_size": 39.1}, "HSE06-D3 against r²SCAN+rVV10": {"on_each_member's_sign": {"agree": 3, "disagree": 0}, "on_each_pair's_order": {"agree": 2, "disagree": 0, "too_close_to_tell": 1}, "mean_difference": -0.0867, "mean_absolute_difference_as_percent_of_the_mean_size": 8.4, "mean_absolute_difference_in_changes_between_members_as_percent_of_their_mean_size": 23.4}, "ωB97M-V against r²SCAN+rVV10": {"on_each_member's_sign": {"agree": 3, "disagree": 0}, "on_each_pair's_order": {"agree": 2, "disagree": 0, "too_close_to_tell": 1}, "mean_difference": -0.0133, "mean_absolute_difference_as_percent_of_the_mean_size": 3.2, "mean_absolute_difference_in_changes_between_members_as_percent_of_their_mean_size": 10.9}}}]}